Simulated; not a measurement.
{"film": "amorphous In–Ga oxide (In:Ga = 1:2)", "defect": "one F in place of an O", "series": "F atoms in place of O in amorphous In–Ga oxide (In:Ga = 1:2), from site to site", "method": "Plane-wave PAW DFT in our DFT code, at the one k-point (¼, ¼, ¼) and at the film's own fixed lattice. r²SCAN found the structures, with the middle of a smooth cutoff at 330 eV in the searches and then at 540 eV. HSE06, DD-PBE0 and HISS are single points at those structures, at 510 eV. DD-PBE0 has 1/ε∞ = 0.284 of exact exchange, by the film's calculated ε∞, and HISS is a double range-separated hybrid. An even number of electrons was relaxed without spin, and then tested for a lower magnetic state in r²SCAN, but not in the hybrids. \"HSE06, relaxed\" is no single point, but has each structure converged again in HSE06. At each charge DFT relaxed starting structures about the site. Where a first round of those gave a form of the wanted sort, with an even number of electrons, a learned potential proposed more. The lowest form of that sort was taken, which needn't be the lowest in the cell. Where hops were searched, it then settled, step by step, into any lower minimum that it reaches with its charge kept, either over less than 0.2 eV or, if that minimum is no hop away, by a way no higher than its lowest hop. The film wasn't annealed about it. At +1 it's the ion F⁻ at the chosen O's site, or within 2.5 Å of it. At −1, r²SCAN searched for a form that traps two further electrons on metals, of which one lies within 4.2 Å of that site or of the ion. Where there is none, or the level (+1/−1) lies over the conduction edge, it's a shallow donor as far as this search shows, and any such trap is at most metastable. Its starts had the ion at or beside its site, so that form and level are for an ion that has had no time to diffuse away. Parting into a neutral vacancy and a distant ion is often lower, and is estimated apart, where both were calculated. That adds the vacancy's formation energy to that of the added ion that is its cell's lowest in r²SCAN, with no interaction or barrier. Charge 0 wasn't searched, since all three traps of one electron that we tested gave it to the band in a larger cell. A hop moves the defect by over 1.5 Å, or changes which anions are bonded to each other. It keeps its charge all the way, and in r²SCAN has a barrier back of at least 0.15 eV. Ways on which the charge leaves for a band weren't aimed at, and don't count. A move of under 2.5 Å counts only if the ion both loses a metal and gains one. Changing places with an O was hardly searched. A hop may only cross the void that it's in, and leaving that can take several times as much, so the lowest doesn't show how mobile it is. Its hops were aimed at places between the film's atoms. Most leave its own site vacant, though an O may move in. Those by way of a second vacancy, which may be far lower, weren't searched. A hop's barrier is r²SCAN's highest saddle over the start, with no zero-point energy or correction for images. Where it has several, those within 0.1 eV of that one were tested too, and some lower ones, as where its prefactor is large. Its rate adds the waiting time over any of them that lengthens the wait by a quarter or more in some method. An untested one may still be the slowest. A rate is along that one way, and counts no time in any minimum but the start. A hop's end may fall further. A single hop may be undone, so these aren't the activation energies of diffusion. Climbing-image nudged elastic bands (NEBs) ran towards the likeliest neighbouring minima. A saddle was sought at each hump, and any that converged was relaxed down both sides, until saddles, or NEBs with no hump, joined the two ends, or a few rounds had run. The lowest hops found are given, with each sort of end in turn. Rates are from harmonic transition-state theory with quantum modes and no thermal expansion, times Skodje and Truhlar's tunnelling factor for a parabolic barrier. A prefactor is one saddle's rate divided by exp(−barrier/kT), so it includes the zero-point energy, which the barrier leaves out. Every method's rate has r²SCAN's prefactor, in which any other mode within 15 cm⁻¹ of zero counts as 15. The modes are the whole cell's, at the lower cutoff. Structures and charges are r²SCAN's. A way that was still unjoined after a few rounds of NEBs was dropped, unless those put it under every joined hop, in which case more were run. In, Ga and Zn count as bonded to O, F or N within 2.65, 2.35 and 2.5 Å, and to Cl within 0.35 more. Two anions are bonded within 2.1 Å, or 2.3 with Cl. A metal's count of O leaves out an added O₂. Its bond to O is broken or made if it passes that length by 0.15 Å on both sides.", "film's_making": "The film is modelled by 8 cubic, periodic and stoichiometric cells of 180 atoms, with no surface and no hydrogen of their own. A learned potential cooled each from a melt, at 10 K/ps from 1,900 to 700 K, at no pressure. r²SCAN relaxed the cells to zero pressure, though a cube keeps a shear stress of about 1 GPa, and aged them: it put a vacancy (neutral, and +2) or a proton at each O, or a hydride beside each metal atom, relaxed, undid that and relaxed again, and kept any form that was over 0.04 eV lower with no O–O or metal–metal bond. A wider search can still find lower ones. A sputtered or ALD film isn't made so, and its structure may differ.", "known_errors": "At 14 sites of seven such defects in two compositions, r²SCAN's search was repeated with about twice the starts and paths. Two, of F and Cl in an O's place, found lower starts and hadn't ended. Of the others' 14 lowest barriers, eight stayed within 0.05 eV, and six fell, by 3 to 23%, so a lower hop is often missed. Converged again in cells four times as large, in r²SCAN at the lower cutoff, 13 barriers moved by 0.06 eV (root mean square; 4% of their mean), and one of them by about 20%. Another, which moves 26 atoms, didn't converge there. At the same structures, 94 r²SCAN barriers, none of them O₂'s, differed in VASP by 0.05 eV (root mean square; 4% of their mean), and the oxide ion's by 9%. Against the RPA at the same structures, 131 barriers of F, Cl, N₂ and the oxide ion differed by 8% in r²SCAN, 4% in HSE06, 5% in DD-PBE0 and 14% in HISS (root mean squares, over their mean of 1.3 eV). These defects' prefactors weren't tested, and nor was the harmonic approximation.", "lab_check": "We know of no measured barrier or rate that is surely this defect's, so these values are unchecked.", "cell": {"atoms": "In24 Ga48 O108", "side_Å": 13.07, "film's_density_g/cm³": 5.82}, "site": "cell 6, site 160 (InGa3), an O that was chosen at random, apart from its cell's others", "charges": [{"charge": "+1", "start": {"it_is": "a fluoride ion", "its_anions": [{"atom": "F", "its_metals_(and_how_many_O_each_has)": "Ga at 1.98 Å (4 O), Ga at 2.01 Å (3 O), Ga at 2.32 Å (4 O)", "Bader_charge_e": -0.8}]}, "search": "18 relaxations at neighbouring places, 19 NEBs and 14 saddles, some of which may be the same", "hops": [{"hop": "F moves to another place", "its_move_Å": 3.16, "its_metals": {"kept": "Ga", "lost": "Ga2", "gained": "In"}, "from_its_site_at_the_start_and_the_end_Å": [0.2, 3.1], "an_O_ends_within_1_Å_of_where_it_was": false, "saddles_on_the_way": 1, "film's_change": {"furthest_move": "F by 3.16 Å", "move_over_0.5_Å": "1 F, 4 O and 2 Ga", "bonds_broken": "1 In–O and 2 Ga–O", "bonds_made": "1 In–O and 4 Ga–O"}, "saddle": {"its_unstable_mode_moves_most": "F", "its_anions": [{"atom": "F", "its_metals_(and_how_many_O_each_has)": "Ga at 1.89 Å (4 O), Ga at 2.04 Å (4 O)", "Bader_charge_e": -0.8}], "atoms_within_3.5_Å_of_the_moving_F_xyz": "F 0.00 0.00 0.00; Ga 0.85 -1.27 1.11; Ga -1.66 1.04 -0.55; O -0.73 2.24 0.52; O 0.35 -2.45 -0.24; O -1.09 0.47 -2.21; O 0.52 -0.02 2.50; Ga -0.07 1.72 2.15; O 2.77 -0.76 0.84; Ga 0.54 1.17 -2.78; O 2.01 2.14 1.45; In 3.11 0.00 -1.17; Ga 0.78 -2.52 -2.06; O 2.16 1.62 -2.04; O -3.36 0.43 -0.13; O 2.04 -1.15 -2.55", "imaginary_wavenumber_cm⁻¹": 100}, "end": {"it_is": "a fluoride ion", "its_anions": [{"atom": "F", "its_metals_(and_how_many_O_each_has)": "Ga at 1.98 Å (4 O), In at 2.14 Å (5 O)", "Bader_charge_e": -0.79}]}, "end_over_the_start_eV": {"r²SCAN": 1.62, "HSE06": 1.69, "DD-PBE0": 1.72, "HISS": 1.88, "HSE06, relaxed": 1.68}, "barrier_eV": {"r²SCAN": 2.3, "HSE06": 2.35, "DD-PBE0": 2.38, "HISS": 2.56, "HSE06, relaxed": 2.35}, "barrier's_range_across_methods": {"eV": 0.26, "percent_of_their_mean": 11}, "zero-point_change_eV": -0.02, "rates": {"100 °C": {"prefactor_THz": 6.8, "log10_of_the_rate_per_second": {"r²SCAN": -18.3, "HSE06": -18.9, "DD-PBE0": -19.3, "HISS": -21.8, "HSE06, relaxed": -18.9}, "range_in_decades": 3.5}, "250 °C": {"prefactor_THz": 6.0, "log10_of_the_rate_per_second": {"r²SCAN": -9.4, "HSE06": -9.9, "DD-PBE0": -10.1, "HISS": -11.9, "HSE06, relaxed": -9.8}, "range_in_decades": 2.5}, "400 °C": {"prefactor_THz": 5.6, "log10_of_the_rate_per_second": {"r²SCAN": -4.5, "HSE06": -4.8, "DD-PBE0": -5.0, "HISS": -6.4, "HSE06, relaxed": -4.8}, "range_in_decades": 1.9}}}], "barriers_of_the_other_hops_that_were_found,_in_r²SCAN_at_the_lower_cutoff_eV": [2.52, 2.8, 3.16, 3.54], "notes": ["r²SCAN's search also met a minimum 0.57 eV under the start, with the defect 2.8 Å away and 2 of the atoms moved by over 0.5 Å."]}], "note_on_the_runs": "A run of rough relaxations has up to four, with the time of all and the steps of the longest.", "run_times": ["rough r²SCAN relaxations of a search, in our DFT code, 5 runs (180 atoms): 510 to 1,050 s each on 4 vCPUs (AMD EPYC, AMD EPYC 9755, Intel Xeon).", "rough r²SCAN bands, with their saddles and descents, in our DFT code, 19 runs (180 atoms): 565 to 8,294 s each on 4 vCPUs (AMD EPYC, AMD EPYC 9755, Intel Xeon).", "r²SCAN saddle search and single point, in our DFT code (180 atoms): 308 s on 8 vCPUs (AMD EPYC).", "single points in HSE06, DD-PBE0, HISS, with the search for lower states, in our DFT code, 2 runs (180 atoms): 41 to 42 s each on one H100.", "HSE06 saddle search and single point, in our DFT code (180 atoms): 32 s on one H100.", "r²SCAN relaxation and single point, in our DFT code (180 atoms): 318 s on 8 vCPUs (Intel Xeon 6975P-C).", "HSE06 relaxation and single point, in our DFT code (180 atoms): 22 s on one H100.", "the whole cell's rough r²SCAN force constants, by finite differences, in our DFT code, 2 runs (180 atoms): 227 to 229 s each on one H100."]}